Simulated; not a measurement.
{"series": "Ideal strengths of cubic perovskite SrTiO3", "what_changes": "the load", "about": "These values are gathered from the members' own records, and the series may have further members that aren't given here. A pair of members is compared in the methods that have both. The methods disagree on it if two put it in opposite orders, each by more than any stated margin, and it's otherwise too close to tell if one is within that margin. Signs are counted likewise. A percentage is null where the mean size is within the margin. Agreement between methods doesn't show that they're right.", "quantities": [{"quantity": "the peak stress, in GPa", "methods_and_checks": [{"for": ["tension along [1 0 0]", "tension along [1 1 0]", "tension along [1 1 1]"], "about": "The ideal strength is the first peak of the true stress against the engineering strain, along a path that keeps the cell's periodicity and the symmetry that the load leaves. It is an upper bound for a crystal with no defects, and real ones usually fail far below it. Each functional followed its own path in VASP 6.6.1 (a patched build), but any value of HSE06's is an estimate from a single point. On the cases calculated so far, the main method missed its check against published measurements, most of them taken from abstracts or at second hand: the limit in tension should be at least the strength of the best whiskers, nanowires and sheets, and was 2.4 times that at the median of 31 axes. But it was over 10% below in 5, mostly fcc metals along [1 1 0], whose measurements are themselves doubtful. Over all, the order was right in 84% of the pairs whose measurements differ by over 30%."}, {"for": ["shear on (0 0 1) along [1 0 0]", "shear on (0 0 1) along [1 1 0]", "shear on (1 1 0) along [0 0 1]", "shear on (1 1 0) along [1 -1 0]"], "about": "The ideal strength is the first peak of the true stress against the engineering strain, along a path that keeps the cell's periodicity and the symmetry that the load leaves. It is an upper bound for a crystal with no defects, and real ones usually fail far below it. Each functional followed its own path in VASP 6.6.1 (a patched build), but any value of HSE06's is an estimate from a single point. On the cases calculated so far, the main method missed its check against published measurements, most of them taken from abstracts or at second hand: a crystal's lowest limit in shear differed from the stress at an indenter's first pop-in by 38% (1.9 GPa) at the median of 22 crystals, and was the higher in 12, and the order was right in 83% of the pairs whose measurements differ by over 30%."}], "members": [{"member": "tension along [1 0 0]", "note": "In r²SCAN this structure is unstable, or nearly so, even with no load: its lowest phonon is 2.88i THz at Γ, and its stiffness's least eigenvalue 123 GPa. So the values are those of a crystal that may distort only as far as its cell and symmetry allow.", "r2SCAN": 24.6, "PBEsol": 24.2, "RPBE": 18.5, "HSE06": 23.9}, {"member": "tension along [1 1 0]", "note": "In r²SCAN this structure is unstable, or nearly so, even with no load: its lowest phonon is 2.88i THz at Γ, and its stiffness's least eigenvalue 123 GPa. So the values are those of a crystal that may distort only as far as its cell and symmetry allow. At the highest stress, r²SCAN has a state with moments of up to 0.12 μB that is 0.5 meV an atom lower. On the same structure its stress is about 56.3 GPa, against 56.9 without spin.", "r2SCAN": 56.9, "PBEsol": 54.2, "RPBE": 46.0, "HSE06": 60.6}, {"member": "tension along [1 1 1]", "note": "In r²SCAN this structure is unstable, or nearly so, even with no load: its lowest phonon is 2.88i THz at Γ, and its stiffness's least eigenvalue 123 GPa. So the values are those of a crystal that may distort only as far as its cell and symmetry allow. The peak is far out, so a distortion that the path forbids may well set in much earlier. At the highest stress, r²SCAN has a state with moments of up to 0.32 μB that is 1.0 meV an atom lower. On the same structure its stress is about 58.9 GPa, against 61.1 without spin.", "r2SCAN": 61.1, "PBEsol": 57.9, "RPBE": 50.5, "HSE06": 66.3}, {"member": "shear on (0 0 1) along [1 0 0]", "note": "In r²SCAN this structure is unstable, or nearly so, even with no load: its lowest phonon is 2.88i THz at Γ, and its stiffness's least eigenvalue 123 GPa. So the values are those of a crystal that may distort only as far as its cell and symmetry allow.", "r2SCAN": 32.1, "PBEsol": 30.9, "RPBE": 26.2, "HSE06": 32.2}, {"member": "shear on (0 0 1) along [1 1 0]", "note": "In r²SCAN this structure is unstable, or nearly so, even with no load: its lowest phonon is 2.88i THz at Γ, and its stiffness's least eigenvalue 123 GPa. So the values are those of a crystal that may distort only as far as its cell and symmetry allow.", "r2SCAN": 32.7, "PBEsol": 31.7, "RPBE": 27.1, "HSE06": 32.9}, {"member": "shear on (1 1 0) along [0 0 1]", "note": "In r²SCAN this structure is unstable, or nearly so, even with no load: its lowest phonon is 2.88i THz at Γ, and its stiffness's least eigenvalue 123 GPa. So the values are those of a crystal that may distort only as far as its cell and symmetry allow. The peak is far out, so a distortion that the path forbids may well set in much earlier.", "r2SCAN": 40.2, "PBEsol": 38.5, "RPBE": 33.3, "HSE06": 40.8}, {"member": "shear on (1 1 0) along [1 -1 0]", "note": "In r²SCAN this structure is unstable, or nearly so, even with no load: its lowest phonon is 2.88i THz at Γ, and its stiffness's least eigenvalue 123 GPa. So the values are those of a crystal that may distort only as far as its cell and symmetry allow.", "r2SCAN": 23.3, "PBEsol": 22.9, "RPBE": 17.6, "HSE06": 22.8}], "agreement": {"margin": 0.2, "all methods": {"on_each_member's_sign": {"agree": 7, "disagree": 0}, "on_each_pair's_order": {"agree": 21, "disagree": 0}}, "PBEsol against r2SCAN": {"on_each_member's_sign": {"agree": 7, "disagree": 0}, "on_each_pair's_order": {"agree": 21, "disagree": 0}, "mean_difference": -1.51, "mean_absolute_difference_as_percent_of_the_mean_size": 3.9, "mean_absolute_difference_in_changes_between_members_as_percent_of_their_mean_size": 7.4}, "RPBE against r2SCAN": {"on_each_member's_sign": {"agree": 7, "disagree": 0}, "on_each_pair's_order": {"agree": 21, "disagree": 0}, "mean_difference": -7.39, "mean_absolute_difference_as_percent_of_the_mean_size": 19.1, "mean_absolute_difference_in_changes_between_members_as_percent_of_their_mean_size": 14.3}, "HSE06 against r2SCAN": {"on_each_member's_sign": {"agree": 7, "disagree": 0}, "on_each_pair's_order": {"agree": 21, "disagree": 0}, "mean_difference": 1.23, "mean_absolute_difference_as_percent_of_the_mean_size": 4.1, "mean_absolute_difference_in_changes_between_members_as_percent_of_their_mean_size": 14.3}}}, {"quantity": "the strain at the peak, in per cent", "methods_and_checks": [{"for": ["tension along [1 0 0]", "tension along [1 1 0]", "tension along [1 1 1]"], "about": "The ideal strength is the first peak of the true stress against the engineering strain, along a path that keeps the cell's periodicity and the symmetry that the load leaves. It is an upper bound for a crystal with no defects, and real ones usually fail far below it. Each functional followed its own path in VASP 6.6.1 (a patched build), but any value of HSE06's is an estimate from a single point. On the cases calculated so far, the main method missed its check against published measurements, most of them taken from abstracts or at second hand: the limit in tension should be at least the strength of the best whiskers, nanowires and sheets, and was 2.4 times that at the median of 31 axes. But it was over 10% below in 5, mostly fcc metals along [1 1 0], whose measurements are themselves doubtful. Over all, the order was right in 84% of the pairs whose measurements differ by over 30%."}, {"for": ["shear on (0 0 1) along [1 0 0]", "shear on (0 0 1) along [1 1 0]", "shear on (1 1 0) along [0 0 1]", "shear on (1 1 0) along [1 -1 0]"], "about": "The ideal strength is the first peak of the true stress against the engineering strain, along a path that keeps the cell's periodicity and the symmetry that the load leaves. It is an upper bound for a crystal with no defects, and real ones usually fail far below it. Each functional followed its own path in VASP 6.6.1 (a patched build), but any value of HSE06's is an estimate from a single point. On the cases calculated so far, the main method missed its check against published measurements, most of them taken from abstracts or at second hand: a crystal's lowest limit in shear differed from the stress at an indenter's first pop-in by 38% (1.9 GPa) at the median of 22 crystals, and was the higher in 12, and the order was right in 83% of the pairs whose measurements differ by over 30%."}], "members": [{"member": "tension along [1 0 0]", "note": "In r²SCAN this structure is unstable, or nearly so, even with no load: its lowest phonon is 2.88i THz at Γ, and its stiffness's least eigenvalue 123 GPa. So the values are those of a crystal that may distort only as far as its cell and symmetry allow.", "r2SCAN": 22.5, "PBEsol": 22.5, "RPBE": 22.5}, {"member": "tension along [1 1 0]", "note": "In r²SCAN this structure is unstable, or nearly so, even with no load: its lowest phonon is 2.88i THz at Γ, and its stiffness's least eigenvalue 123 GPa. So the values are those of a crystal that may distort only as far as its cell and symmetry allow. At the highest stress, r²SCAN has a state with moments of up to 0.12 μB that is 0.5 meV an atom lower. On the same structure its stress is about 56.3 GPa, against 56.9 without spin.", "r2SCAN": 40.0, "PBEsol": 42.5, "RPBE": 40.0}, {"member": "tension along [1 1 1]", "note": "In r²SCAN this structure is unstable, or nearly so, even with no load: its lowest phonon is 2.88i THz at Γ, and its stiffness's least eigenvalue 123 GPa. So the values are those of a crystal that may distort only as far as its cell and symmetry allow. The peak is far out, so a distortion that the path forbids may well set in much earlier. At the highest stress, r²SCAN has a state with moments of up to 0.32 μB that is 1.0 meV an atom lower. On the same structure its stress is about 58.9 GPa, against 61.1 without spin.", "r2SCAN": 45.0, "PBEsol": 45.0, "RPBE": 45.0}, {"member": "shear on (0 0 1) along [1 0 0]", "note": "In r²SCAN this structure is unstable, or nearly so, even with no load: its lowest phonon is 2.88i THz at Γ, and its stiffness's least eigenvalue 123 GPa. So the values are those of a crystal that may distort only as far as its cell and symmetry allow.", "r2SCAN": 31.5, "PBEsol": 31.5, "RPBE": 29.5}, {"member": "shear on (0 0 1) along [1 1 0]", "note": "In r²SCAN this structure is unstable, or nearly so, even with no load: its lowest phonon is 2.88i THz at Γ, and its stiffness's least eigenvalue 123 GPa. So the values are those of a crystal that may distort only as far as its cell and symmetry allow.", "r2SCAN": 35.0, "PBEsol": 35.0, "RPBE": 31.5}, {"member": "shear on (1 1 0) along [0 0 1]", "note": "In r²SCAN this structure is unstable, or nearly so, even with no load: its lowest phonon is 2.88i THz at Γ, and its stiffness's least eigenvalue 123 GPa. So the values are those of a crystal that may distort only as far as its cell and symmetry allow. The peak is far out, so a distortion that the path forbids may well set in much earlier.", "r2SCAN": 42.0, "PBEsol": 45.5, "RPBE": 42.0}, {"member": "shear on (1 1 0) along [1 -1 0]", "note": "In r²SCAN this structure is unstable, or nearly so, even with no load: its lowest phonon is 2.88i THz at Γ, and its stiffness's least eigenvalue 123 GPa. So the values are those of a crystal that may distort only as far as its cell and symmetry allow.", "r2SCAN": 31.5, "PBEsol": 31.5, "RPBE": 31.5}], "agreement": {"margin": 2.0, "all methods": {"on_each_member's_sign": {"agree": 7, "disagree": 0}, "on_each_pair's_order": {"agree": 16, "disagree": 0, "too_close_to_tell": 5}}, "PBEsol against r2SCAN": {"on_each_member's_sign": {"agree": 7, "disagree": 0}, "on_each_pair's_order": {"agree": 18, "disagree": 0, "too_close_to_tell": 3}, "mean_difference": 0.857, "mean_absolute_difference_as_percent_of_the_mean_size": 2.4, "mean_absolute_difference_in_changes_between_members_as_percent_of_their_mean_size": 16.0}, "RPBE against r2SCAN": {"on_each_member's_sign": {"agree": 7, "disagree": 0}, "on_each_pair's_order": {"agree": 17, "disagree": 0, "too_close_to_tell": 4}, "mean_difference": -0.786, "mean_absolute_difference_as_percent_of_the_mean_size": 2.2, "mean_absolute_difference_in_changes_between_members_as_percent_of_their_mean_size": 14.9}}}]}